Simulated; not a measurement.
{"property": "local vibrational modes of a defect", "host": "monoclinic ZrO₂", "formula": "ZrO2", "defect": "an interstitial O paired with an interstitial O", "symbol": "O_i–O_i", "charge": "+2", "space_group_of_the_host": "P2_1/c", "series": ["Local modes of an interstitial O paired with another defect, in monoclinic ZrO₂", "Local modes of O_i–O_i in monoclinic ZrO₂, by charge", "Local modes of O_i–O_i(+2) across hosts"], "method": "Every value is calculated by DFT, and not measured, in the plane-wave PAW program VASP 6.6.1, and is in the meta-GGA r²SCAN unless it's under another method's name. The cell has 72 sites, on the lattice of r²SCAN in our DFT code, with one mean-value k-point, a cutoff of 500 eV and the PAW files O_GW_new and Zr_sv_GW. Its charge has a uniform background, and its forces no correction for that. Each run began with a rough one in PBEsol, from neutral atoms, whose mismatch in charge can set off a BRMIX warning there. The form and spin that it starts from were the lowest at this charge in HSE06, in a search of many sites, shapes and spins in our DFT code, on an earlier build, in which this charge is stable for some Fermi levels. That leaves out states whose carrier spreads into the host's bands. Such a search misses a lower form in about 4% of cases. r²SCAN relaxed that start, and moved each light atom (O#2 and O#1) by ±0.02 Å along three axes. The other force constants began as the perfect supercell's in r²SCAN, with guessed springs for new bonds. Those that a local mode needs were then calculated, by further moves along it, until at least 95% of it lay along calculated moves. That analysis is by our own code. To compare methods, the screened hybrid HSE06 and the GGAs PBEsol and RPBE were each set to relax the defect in that cell, and to move it there along the highest of those modes, up to three (only the highest of a degenerate set), allowing for a small change in their shape. All keep that one lattice. Each method's own would change its values. There is no dispersion term, spin–orbit coupling, temperature or zero-point expansion of the lattice.", "lab_check": "For modes of heavier atoms, r²SCAN passed a check against 45 measured lines in semiconductors, with none in an oxide. It found no mode for one. Its harmonic values of the rest were 2.0% off on average and 9% at worst, and its changes between defects in one host were 8% off, with the right sign in 269 of the 270 that were over 3%. HSE06 was about 2% off, and PBEsol and RPBE 3 to 4% too low. Over both H and heavier atoms, 45 isotope shifts were 4.6% off. Most of the measured lines were read in abstracts, reviews and tables, and no mode in a gap of the host's bands was among them.", "known_error": "In 95 defects in oxides, nitrides and other crystals with wide gaps, a cell of about twice this size changed local modes by 0.5% on average and 2.6% at most, but for one that relaxed otherwise. A 2×2×2 k-mesh changed those of about 120 defects by 0.2% on average and 3% at most. Harder PAW files at 950 eV changed 115 defects' modes by 0.5% on average and 7% at most. Moving every atom changed three defects' by at most 0.2%. A mode near a band's edge can count as local in one cell and not in another, and one can be missed if it's weakly localised, above all in a gap, or if it lies mostly on a displaced neighbour. Under 1,000 cm⁻¹ HSE06's values, which come from its forces, are now and then rough. ", "definitions": "A local mode here lies outside the perfect crystal's phonon bands (over 1% above their top, or in a gap and 2.5% clear of them), and has at least 30% of its kinetic energy on the light atoms and their neighbours. The defect's other atoms may have modes of their own, which are given apart, and only where they were calculated and lie over 2% above the bands. The point group is that of the atoms within about 3 Å of the defect, to 0.05 Å. Modes that it makes degenerate are given as one, at their mean, since the cell's shape and its k-points can split them, and can lower the point group too. Wavenumbers are harmonic unless they're called anharmonic, and are for each element's commonest isotope. Whether a mode shows in infrared absorption or Raman scattering isn't calculated. A light atom's force constants and own wavenumbers are with every other atom held, along its three principal axes, and aren't lines of a spectrum. Its quartiles are those of the wavenumbers among which its kinetic energy along that axis is shared once all atoms move. Inside the host's bands these are rough, since they rest mostly on the perfect crystal's force constants, and are no sharp lines. A small v is a vacancy.", "structure_in_r²SCAN": {"shape": "One O lies between the sites, with 1 O at 1.48 Å and 3 Zr at 2.17 to 2.87 Å. One O lies between the sites, with 2 O at 1.45 to 1.49 Å and 2 Zr at 2.31 to 2.56 Å. Those two atoms are 3.88 Å apart.", "point_group": "C1", "atoms_Å": {"O#1": "0.000 0.000 0.000", "O#2": "0.073 -2.253 -3.155", "O#3": "-0.258 -3.592 -2.700", "O#4": "-0.525 -0.671 1.213", "O#5": "0.173 -1.378 -1.952", "Zr#6": "0.957 -1.940 0.173", "Zr#7": "-2.002 0.846 0.622", "Zr#8": "-1.872 -2.193 -1.919", "Zr#9": "1.736 -1.819 -5.047", "Zr#10": "1.396 0.467 -2.461"}, "largest_force_left_eV/Å": 0.007}, "electrons_in_r²SCAN": {"net_spin_μB": 0, "least_gap_within_one_spin_at_the_k_point_eV": 3.3, "energies_of_other_net_spins_above_it_unrelaxed_eV": {"2 μB": 3.26}}, "top_of_the_host's_phonon_bands_in_r²SCAN": "806 cm⁻¹, from the force constants of a perfect cell of 144 sites. Those lack the long-range field of the longest longitudinal optical waves, which may lie higher, or in a gap. Without that field a gap among the optical bands can also close, and a mode in it then isn't listed.", "local_modes": [{"r²SCAN_wavenumber_cm⁻¹": 896, "degeneracy": 1, "lies": "11% above the host's phonon bands", "motion": "It mainly stretches O#4–O#1.", "shares_of_its_kinetic_energy": {"O#1": 0.5, "O#4": 0.49}, "moves_for_a_longest_of_1": {"O#1": "0.38 0.44 -0.81", "O#2": "0.01 0.01 -0.05", "O#4": "-0.36 -0.38 0.84", "O#5": "0.01 0.03 0.06"}, "changes_of_bonds_with_those_moves": {"O#2–O#5": 0.1, "O#1–O#4": 1.99, "O#1–Zr#6": 0.31, "O#1–Zr#7": 0.41, "O#1–Zr#10": -0.95}, "isotopes_in_r²SCAN": [{"change": "¹⁸O in place of ¹⁶O at O#2 and O#1", "wavenumber_cm⁻¹": 871, "shift_cm⁻¹": -25.1}, {"change": "¹⁸O in place of ¹⁶O at O#4", "wavenumber_cm⁻¹": 871, "shift_cm⁻¹": -24.6}], "by_method_cm⁻¹": {"r²SCAN": 896, "HSE06": 982, "PBEsol": 887, "RPBE": 860}, "methods'_range_as_%_of_their_mean": 13.4}, {"r²SCAN_wavenumber_cm⁻¹": 842, "degeneracy": 1, "lies": "4% above the host's phonon bands, but so near them that the longest longitudinal optical waves, which the cell lacks, may reach it", "shares_of_its_kinetic_energy": {"O#2": 0.49, "O#3": 0.34, "O#5": 0.12}, "moves_for_a_longest_of_1": {"O#2": "0.19 0.56 -0.81", "O#3": "0.04 -0.74 0.39", "O#5": "0.04 0.00 0.48"}, "changes_of_bonds_with_those_moves": {"O#2–O#3": 1.61, "O#2–O#5": 0.7, "O#2–Zr#8": 0.61, "O#2–Zr#9": -0.82}, "isotopes_in_r²SCAN": [{"change": "¹⁸O in place of ¹⁶O at O#2 and O#1", "wavenumber_cm⁻¹": 819, "shift_cm⁻¹": -22.7}, {"change": "¹⁸O in place of ¹⁶O at O#3", "wavenumber_cm⁻¹": 826, "shift_cm⁻¹": -15.4}], "by_method_cm⁻¹": {"r²SCAN": 842, "HSE06": 962, "PBEsol": 849, "RPBE": 809}, "methods'_range_as_%_of_their_mean": 17.7}], "light_atoms_in_r²SCAN": [{"atom": "O#2", "neighbours_Å": {"O#3": 1.452, "O#5": 1.492, "Zr#8": 2.306, "Zr#9": 2.556}, "principal_axes": [{"axis": "0.21 0.43 -0.88", "force_constant_eV/Å²": 24.5, "own_wavenumber_cm⁻¹": 645, "quartiles_cm⁻¹": [280, 750, 840]}, {"axis": "0.03 -0.90 -0.43", "force_constant_eV/Å²": 15.9, "own_wavenumber_cm⁻¹": 520, "quartiles_cm⁻¹": [380, 500, 640]}, {"axis": "0.98 -0.07 0.21", "force_constant_eV/Å²": 7.09, "own_wavenumber_cm⁻¹": 347, "quartiles_cm⁻¹": [280, 320, 410]}]}, {"atom": "O#1", "neighbours_Å": {"O#4": 1.483, "Zr#6": 2.171, "Zr#7": 2.261, "Zr#10": 2.868}, "principal_axes": [{"axis": "0.37 0.45 -0.81", "force_constant_eV/Å²": 25.7, "own_wavenumber_cm⁻¹": 661, "quartiles_cm⁻¹": [210, 840, 900]}, {"axis": "0.63 -0.77 -0.14", "force_constant_eV/Å²": 10.2, "own_wavenumber_cm⁻¹": 417, "quartiles_cm⁻¹": [370, 410, 440]}, {"axis": "0.68 0.46 0.57", "force_constant_eV/Å²": 3.43, "own_wavenumber_cm⁻¹": 241, "quartiles_cm⁻¹": [170, 210, 260]}]}], "bonds_by_method_Å": {"mean from O#2 to O#3 and O#5": {"r²SCAN": 1.472, "HSE06": 1.426, "PBEsol": 1.506, "RPBE": 1.512}, "O#1–O#4": {"r²SCAN": 1.483, "HSE06": 1.452, "PBEsol": 1.47, "RPBE": 1.491}}, "host_crystal": {"primitive_cell_Å": ["5.1534 0.0000 -0.0098", "0.0000 5.2249 0.0000", "-0.8617 0.0000 5.2606"], "supercell_matrices": {"72 sites": [[-1, 1, 1], [-1, -1, 1], [1, 0, 2]]}}, "run_times": ["r²SCAN relaxation, force constants and local modes, in VASP, in the small cell (74 atoms): 3,074 s on 16 vCPUs (AMD EPYC).", "HSE06 relaxation and displacements, in VASP, in the small cell (74 atoms): 2,619 s on 32 vCPUs (AMD EPYC).", "PBEsol relaxation and displacements, in VASP, in the small cell (74 atoms): 713 s on 16 vCPUs (AMD EPYC).", "RPBE relaxation and displacements, in VASP, in the small cell (74 atoms): 646 s on 16 vCPUs (AMD EPYC).", "r²SCAN single point at another spin, in VASP, in the small cell (74 atoms): 469 s on 16 vCPUs (AMD EPYC)."]}